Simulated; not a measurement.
{"formula": "Rb3NaIrO4", "space_group": "C2/c", "property": "magnetic ground state among collinear orders", "method": {"name": "r²SCAN", "program": "dft", "known_error": "On insulators without a U in our tests, it told rightly whether a magnet has a net moment or is an antiferromagnet in 124 of 135, missed measured ordered moments by 0.4 μB on average, and gave an order to 9 of 22 that really have none. Its competing phases and elements may have used any of our builds. Put on one zero, their energies agreed within 0.13 meV per atom in nine of ten, but about one magnetic run in fifty ended in another state."}, "notes": ["The moments are spins alone, and a site's is that within a sphere whose radius is about 0.4 of its atom's shortest bond. That holds only a third to three quarters of a 4d or 5d ion's spin.", "A label such as O1 counts that element's sites, in the structure's order.", "The values with spin–orbit coupling rest on a further run, with no atom moved and the spins started along c. All the others leave it out.", "With spin–orbit coupling a gap in r²SCAN is usually too narrow, so it needn't be nearer the real one than the gap without.", "The magnetic orders were compared without spin–orbit coupling, which is strong on Ir, and can change which is lowest."], "caution": "Some of these results are doubtful; see the notes after them.", "values": {"magnetic_order": "antiferromagnetic", "kind_of_order_is_decided_in_this_method": true, "net_moment_μB_per_formula_unit": 0.0, "site_moments_μB": {"Ir": [1.16, -1.16], "O1": [0.27, -0.27], "O2": [0.28, -0.28]}, "with_spin_orbit": {"sizes_of_spin_moments_μB": {"Ir": 1.12, "O": 0.27}}, "without_it_on_the_same_k_points": {"sizes_of_spin_moments_μB": {"Ir": 1.16, "O": 0.27}}, "list_of_orders": [{"order": "the ground state's order (spins opposed in all of the Ir–Ir pairs at 5.98 Å, all at 6.32 Å and none at 7.43 Å)", "energy_meV_per_magnetic_atom": -4.4}, {"order": "spins opposed in all of the Ir–Ir pairs at 5.98 Å, none at 6.32 Å and all at 7.43 Å", "energy_meV_per_magnetic_atom": -3.7}, {"order": "spins opposed in all of the Ir–Ir pairs at 5.98 Å, half at 6.32 Å and half at 7.43 Å", "energy_meV_per_magnetic_atom": -2.6}, {"order": "spins opposed in half of the Ir–Ir pairs at 5.98 Å, half at 6.32 Å and all at 7.43 Å", "energy_meV_per_magnetic_atom": -2.2}, {"order": "parallel spins", "energy_meV_per_magnetic_atom": 0}]}, "structure": {"cell": {"a": 10.352, "b": 10.65, "c": 6.807, "beta": 94.34}, "sites": [["Rb", "4e", 0, 0.0991, 0.25], ["Rb", "8f", 0.1599, 0.4302, 0.407], ["Na", "4e", 0, 0.7789, 0.25], ["Ir", "4c", 0.25, 0.25, 0], ["O", "8f", 0.0844, 0.3271, 0.0198], ["O", "8f", 0.1647, 0.103, 0.8929]], "relaxed_in": "r²SCAN", "starting_structure": "a guess, made by putting other elements into another crystal's structure, and relaxing or resizing it with learned potentials"}, "ground_state": {"method": "r²SCAN", "program": "dft", "energy_above_hull_meV_per_atom": 2}, "notes_on_the_results": {"notes": ["By their coarse meshes of k-points, the list's energies can be several meV off.", "Spins are opposed in all of the Ir–Ir pairs at 5.98 Å and in all at 6.32 Å. The spins form alternating (110) layers, 3.7 Å apart.", "This is the lowest state found from nine collinear starts. The list's distances and energies, per Ir, are from rougher runs with fewer k-points, on the structure relaxed from parallel spins. With the full k-points, and relaxed only where that promised a gain, this state lies 4.4 meV per Ir below parallel spins. Relaxing this order promised next to no gain, so its structure is the one to which the parallel start relaxed. The list leaves out further states, from −2.2 up.", "Without a U, the gap in r²SCAN of a compound with moments on an open d shell can be several times too narrow."]}}